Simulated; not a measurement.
{"property": "how strain changes a point defect's energies", "host": "wurtzite GaN", "formula": "GaN", "defect": "Ca on a site of Ga paired with an interstitial Be", "symbol": "Ca_Ga–Be_i", "method": "Plane-wave PAW DFT, in a supercell of 156 sites with one k-point away from Γ, Gaussian smearing of 0.01 eV and no symmetry, at 0 K and without vibrations, dispersion or spin–orbit coupling. Each charge starts from its own lowest site, structure and spin, which a search of many sites, rebonded shapes and random moves had found in r²SCAN and HSE06, without strain and with an older build. HSE06 relaxed the atoms to 0.005 eV/Å without strain, and to 0.01 at each strain of the series. DD-r²SCAN and r²SCAN each moved the atoms again, without strain. Each method has its own lattice and elastic constants, and its cutoff's middle is 510 eV in HSE06, 570 eV in DD-r²SCAN and 570 eV in r²SCAN. DD-r²SCAN is a dielectric-dependent global hybrid on r²SCAN, whose 18.4% of exact exchange is the inverse of r²SCAN's optical permittivity. G₀W₀ gives only the slope of the host's gap, on r²SCAN's orbitals and lattice and among 6×6×2 k-points, and warned that its gap or screening isn't converged. Each relaxed cell was searched for lower electronic states. A strained one starts from the unstrained structure and magnetic order, so another form may come lower under strain. Dipoles come from the stress less the perfect supercell's, averaged over the defect's own symmetry. Charged formation energies have Kumagai and Oba's correction, with r²SCAN's static permittivity and its slope in the strain. Their dipoles take the band edge's own slope, in place of the program's estimated offset.", "known_error": "Against measurements, and as a share of their mean size, HSE06 missed the volumes of 12 dopants in Si, Ge, GaAs and diamond by 20% on average, the pressure shifts of 16 levels in Si, Ge, GaAs and InP by 19%, and the traceless dipoles of 6 defects in Si and diamond by 26%, with every clear sign right. Most of those levels' shifts are largely the band's own. No other host was checked, and so no oxide or nitride.", "definitions": "Strain and stress are positive in tension. The conventional cell's a lies along x and its b in the plane of x and y, and tensors are listed as xx, yy, zz, yz, xz and xy. The elastic dipole is minus the formation energy's slope in the strain, with the atoms' chemical potentials fixed. The relaxation volume is that energy's slope in the pressure, where 1 Å³ is 6.24 meV/GPa. It's the crystal's change of volume at a fixed number of sites. An atom's listed neighbours are only its nearest, and may leave out bonds that are over about a tenth longer. A charged defect's values depend on where its electrons go, and have the Fermi level tied to the valence band's top unless they name the conduction band. Where a strain splits either edge, dipoles and slopes take its mean, while the series takes the highest valence state and the lowest conduction one. Under biaxial strain the crystal is a film on the named plane with a free face, and under uniaxial stress a bar along the named direction with free sides, both by linear elasticity. Slopes are for the printed orientation under each equivalent plane or direction. The series takes at each sign the one that lowers the energy most, as if the defect could turn. The values hold only for the printed form and its copies under the host's symmetry. Any form on an unlike site or along an unlike bond (basal instead of along c, or the reverse) wasn't strained, though it can lie close in energy and have slopes of the other sign.", "notes": [], "host_crystal": {"space_group": "P6_3mc", "a_b_c_Å": {"HSE06": [3.185, 3.185, 5.178], "DD-r²SCAN": [3.171, 3.171, 5.157], "r²SCAN": [3.184, 3.184, 5.184]}, "volume_per_atom_Å3": {"HSE06": 11.37, "DD-r²SCAN": 11.23, "r²SCAN": 11.38}, "bulk_modulus_GPa": {"HSE06": 199, "DD-r²SCAN": 209, "r²SCAN": 196}, "elastic_constants_in_HSE06_GPa": {"C11": 368, "C12": 134, "C13": 96, "C33": 402, "C44": 101, "C66": 117}, "band_gap_eV": {"HSE06": 3.22, "DD-r²SCAN": 3.81, "r²SCAN": 2.37}, "gap_under_pressure_meV_per_GPa": {"HSE06": 38.6, "DD-r²SCAN": 37.6, "r²SCAN": 35.7, "G₀W₀": 46.2}, "dipole_to_add_per_unit_charge_for_the_conduction_band_in_HSE06_eV": [5.9, 5.9, 11.2, 0.0, 0.0, 0.0]}, "states": [{"charge": 1, "net_spin_μB": 0, "structure_in_HSE06": {"point_group_within_0.1_Å": "m", "in_words": "One Ca has 4 N at 2.21 to 2.30 Å and 5 Ga at 3.15 to 3.18 Å, and lies on a site of Ga, which in the perfect crystal has 4 neighbours at a mean 1.95 Å. One Be lies between the sites, with 3 N at 1.59 to 1.67 Å and 1 Ga at 2.20 Å. The host's other largest moves are N by 0.45 Å.", "nearest_atoms_Å": ["Be 1.64 -0.95 -0.41", "Ca -1.64 0.95 0.41", "N 0.27 -0.16 -0.24", "N 1.55 -2.59 -0.14", "N 3.02 -0.06 -0.14", "Ga 3.30 -1.91 0.67", "N -3.51 -0.06 -0.19", "N -1.70 3.07 -0.19", "N -1.70 0.97 2.65", "Ga 1.53 1.11 0.61", "Ga -0.20 -1.88 0.61", "Ga -0.08 0.04 -2.18", "Ga -3.34 0.03 -2.07", "Ga -1.71 2.89 -2.08"]}, "Bader_charges_and_volumes_in_HSE06": "Ca +1.47 e and 11.5 Å³; Be +1.69 e and 1.5 Å³; the perfect host's Ga +1.69 e and 9.1 Å³; the perfect host's N -1.69 e and 13.7 Å³", "elastic_dipole_eV": {"HSE06": [23.0, 20.1, 18.9, 0.4, -0.7, -2.5], "DD-r²SCAN": [24.2, 21.2, 19.6, 0.4, -0.7, -2.6], "r²SCAN": [23.4, 20.5, 18.9, 0.4, -0.7, -2.5]}, "relaxation_volume_Å3": {"HSE06": 16.7, "DD-r²SCAN": 16.6, "r²SCAN": 17.1}, "relaxation_volume_with_the_Fermi_level_at_the_conduction_band_Å3": {"HSE06": 22.8, "DD-r²SCAN": 22.7, "r²SCAN": 22.8}, "slopes_of_the_formation_energy": {"meV_per_%_of_biaxial_strain": {"(0 0 1)": {"HSE06": -341, "DD-r²SCAN": -359, "r²SCAN": -350}}, "meV_per_%_of_strain_under_uniaxial_stress": {"[1 0 0], [0 1 0]": {"HSE06": -135, "DD-r²SCAN": -141, "r²SCAN": -138}, "[1 1 0]": {"HSE06": -78, "DD-r²SCAN": -81, "r²SCAN": -79}}}}], "agreement_of_the_methods": "Each of the defect's volumes and slopes has 3 methods. Of the 5 that aren't close to zero, they agree on every sign, and their range is a median 4% of the largest size.", "series_in_HSE06": {"hydrostatic_pressure": {"volume_change_%": [-1.5, 0.0, 1.5], "pressure_GPa": [3.09, 0.0, -2.88], "band_gap_eV": [3.341, 3.225, 3.11], "charge_+1": {"change_in_formation_energy_meV": [313, 0, -306], "the_same_at_the_conduction_band_meV": [429, 0, -421], "mean_distance_from_Ca_to_its_4_nearest_N_Å": [2.228, 2.24, 2.253], "mean_distance_from_Be_to_its_3_nearest_N_Å": [1.638, 1.643, 1.648]}}, "biaxial_strain_on_(0 0 1)": {"strain_%": [-2.0, -1.0, 0.0, 1.0, 2.0], "stress_GPa": [-9.77, -4.71, 0.0, 4.37, 8.4], "volume_change_per_unit_strain": 1.52, "band_gap_eV": [3.321, 3.282, 3.225, 3.094, 2.944], "rise_of_the_valence_top_beyond_its_mean_slope_meV": [15, 4, 0, 62, 137], "charge_+1": {"change_in_formation_energy_meV": [682, 341, 0, -280, -551], "the_same_at_the_conduction_band_meV": [778, 398, 0, -411, -832], "mean_distance_from_Ca_to_its_4_nearest_N_Å": [2.211, 2.225, 2.24, 2.256, 2.272], "mean_distance_from_Be_to_its_3_nearest_N_Å": [1.627, 1.635, 1.643, 1.651, 1.659]}}, "uniaxial_stress_along_[1 0 0]_unless_another_is_named": {"strain_%": [-1.0, 0.0, 1.0], "stress_GPa": [-3.15, 0.0, 3.02], "volume_change_per_unit_strain": 0.52, "band_gap_eV": [3.206, 3.225, 3.166], "rise_of_the_valence_top_beyond_its_mean_slope_meV": [39, 0, 36], "charge_+1": {"direction": ["[1 1 0]", null, "[1 0 0]"], "change_in_formation_energy_meV": [114, 0, -100], "the_same_at_the_conduction_band_meV": [95, 0, -159], "mean_distance_from_Ca_to_its_4_nearest_N_Å": [2.237, 2.24, 2.246], "mean_distance_from_Be_to_its_3_nearest_N_Å": [1.638, 1.643, 1.644]}}}, "run_times": ["HSE06 relaxation and search for lower states of the perfect supercell, in the DFT code (156 atoms): 30 s on one H200.", "HSE06 relaxation and search for lower states, in the DFT code (157 atoms): 31 s on one H100.", "HSE06 relaxations and searches for lower states under strain of the perfect supercell, in the DFT code, 3 runs (156 atoms): 46 to 88 s each on one H200.", "HSE06 relaxations and searches for lower states under strain of the perfect supercell, in the DFT code (156 atoms): 52 s on one H100.", "HSE06 relaxations and searches for lower states under strain, in the DFT code (157 atoms): 244 s on one H100.", "DD-r²SCAN relaxation and search for lower states of the perfect supercell, in the DFT code (156 atoms): 40 s on one H200.", "DD-r²SCAN relaxation and search for lower states, in the DFT code (157 atoms): 38 s on one H100.", "r²SCAN relaxation and search for lower states of the perfect supercell, in the DFT code (156 atoms): 181 s on 8 vCPUs (AMD EPYC).", "r²SCAN relaxation and search for lower states, in the DFT code (157 atoms): 198 s on 8 vCPUs (AMD EPYC 9755)."]}